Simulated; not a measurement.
{"series": "The cleavage of wurtzite crystals on (1 0 -1 1)", "what_changes": "the crystal", "about": "These values are gathered from the members' own records, and the series may have further members that aren't given here. A pair of members is compared in the methods that have both. The methods disagree on it if two put it in opposite orders, each by more than any stated margin, and it's otherwise too close to tell if one is within that margin. Signs are counted likewise. A percentage is null where the mean size is within the margin. Agreement between methods doesn't show that they're right.", "quantities": [{"quantity": "the rigid work of separation, in J/m²", "methods_and_checks": ["The work of separation is the energy to part the crystal at a cut, per unit area, and so is the sum of the two new faces' energies. The rigid one moves the two sides apart with no atom relaxed, and the traction is its slope with the opening. r²SCAN relaxed a member in VASP 6.6.1 (a patched build), and any other functional is a single point on its structures, strained to its own lattice but for HSE06 and r²SCAN+rVV10. On the cases calculated so far, the main method missed its check against published measurements, most of them taken from abstracts or at second hand: Griffith's toughness was off by 31% (0.18 MPa√m) at the median of 37 measured planes of brittle crystals, and too low in 25, and the order was right in 92% of the pairs whose measurements differ by over 30%. The plane of lowest toughness was one that is seen to cleave most readily in 36 of 47 crystals."], "members": [{"member": "AlN", "note": "The clean slab's relaxation reaches its held middle, whose bonds changed by up to 1.2% and whose forces reach 0.6 eV/Å. So a thicker slab may give a lower work. The cut's two faces differ, and charge or a field can pass between them through so thin a slab. The work may then depend on its thickness. The rigid cut has no gap, as is usual for a polar cut, whose work may be much lower with a stepped cut in a larger cell than was searched.", "r2SCAN": 8.69, "PBEsol": 8.31, "r2SCAN+rVV10": 9.03}, {"member": "GaN", "note": "From either of two starts, a single point for PBEsol's value kept under half the moments of the state that it repeats, so it may be another magnetic state's. The cut's two faces differ, and charge or a field can pass between them through so thin a slab. The work may then depend on its thickness. The rigid cut has no gap, as is usual for a polar cut, whose work may be much lower with a stepped cut in a larger cell than was searched. r²SCAN gave no result in the wider cells, so a reconstruction may have been missed. Our computing time ended before its runs did. A form in a wider cell had already reached a work about 3% lower, on the coarser mesh. So the relaxed work isn't this plane's lowest, and no toughness is given.", "r2SCAN": 6.67, "PBEsol": 6.5, "r2SCAN+rVV10": 7.11}], "agreement": {"margin": 0.03, "all methods": {"on_each_member's_sign": {"agree": 2, "disagree": 0}, "on_each_pair's_order": {"agree": 1, "disagree": 0}}, "PBEsol against r2SCAN": {"on_each_member's_sign": {"agree": 2, "disagree": 0}, "on_each_pair's_order": {"agree": 1, "disagree": 0}, "mean_difference": -0.275, "mean_absolute_difference_as_percent_of_the_mean_size": 3.6, "mean_absolute_difference_in_changes_between_members_as_percent_of_their_mean_size": 10.4}, "r2SCAN+rVV10 against r2SCAN": {"on_each_member's_sign": {"agree": 2, "disagree": 0}, "on_each_pair's_order": {"agree": 1, "disagree": 0}, "mean_difference": 0.39, "mean_absolute_difference_as_percent_of_the_mean_size": 5.1, "mean_absolute_difference_in_changes_between_members_as_percent_of_their_mean_size": 5.0}}}, {"quantity": "the peak of the rigid traction, in GPa", "methods_and_checks": ["The work of separation is the energy to part the crystal at a cut, per unit area, and so is the sum of the two new faces' energies. The rigid one moves the two sides apart with no atom relaxed, and the traction is its slope with the opening. r²SCAN relaxed a member in VASP 6.6.1 (a patched build), and any other functional is a single point on its structures, strained to its own lattice but for HSE06 and r²SCAN+rVV10. On the cases calculated so far, the main method missed its check against published measurements, most of them taken from abstracts or at second hand: Griffith's toughness was off by 31% (0.18 MPa√m) at the median of 37 measured planes of brittle crystals, and too low in 25, and the order was right in 92% of the pairs whose measurements differ by over 30%. The plane of lowest toughness was one that is seen to cleave most readily in 36 of 47 crystals."], "members": [{"member": "AlN", "note": "The clean slab's relaxation reaches its held middle, whose bonds changed by up to 1.2% and whose forces reach 0.6 eV/Å. So a thicker slab may give a lower work. The cut's two faces differ, and charge or a field can pass between them through so thin a slab. The work may then depend on its thickness. The rigid cut has no gap, as is usual for a polar cut, whose work may be much lower with a stepped cut in a larger cell than was searched.", "r2SCAN": 56.4, "PBEsol": 52.9, "r2SCAN+rVV10": 57.2}, {"member": "GaN", "note": "From either of two starts, a single point for PBEsol's value kept under half the moments of the state that it repeats, so it may be another magnetic state's. The cut's two faces differ, and charge or a field can pass between them through so thin a slab. The work may then depend on its thickness. The rigid cut has no gap, as is usual for a polar cut, whose work may be much lower with a stepped cut in a larger cell than was searched. r²SCAN gave no result in the wider cells, so a reconstruction may have been missed. Our computing time ended before its runs did. A form in a wider cell had already reached a work about 3% lower, on the coarser mesh. So the relaxed work isn't this plane's lowest, and no toughness is given.", "r2SCAN": 46.5, "PBEsol": 44.5, "r2SCAN+rVV10": 47.6}], "agreement": {"margin": 0.3, "all methods": {"on_each_member's_sign": {"agree": 2, "disagree": 0}, "on_each_pair's_order": {"agree": 1, "disagree": 0}}, "PBEsol against r2SCAN": {"on_each_member's_sign": {"agree": 2, "disagree": 0}, "on_each_pair's_order": {"agree": 1, "disagree": 0}, "mean_difference": -2.75, "mean_absolute_difference_as_percent_of_the_mean_size": 5.3, "mean_absolute_difference_in_changes_between_members_as_percent_of_their_mean_size": 15.2}, "r2SCAN+rVV10 against r2SCAN": {"on_each_member's_sign": {"agree": 2, "disagree": 0}, "on_each_pair's_order": {"agree": 1, "disagree": 0}, "mean_difference": 0.95, "mean_absolute_difference_as_percent_of_the_mean_size": 1.8, "mean_absolute_difference_in_changes_between_members_as_percent_of_their_mean_size": 3.0}}}]}